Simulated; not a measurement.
{"formula": "Y10Sb3Se7", "space_group": "C2/m", "property": "plasma frequency and Fermi velocity", "method": {"name": "r²SCAN+rVV10", "program": "The DFT code and BoltzTraP2 26.3.1", "known_error": "In our tests on 28 metals, its plasma frequencies missed the measured ones by 13% in the median and were mostly too high, most of all in the magnets Fe and FeSn, at 1.7 and 2.6 times the measured."}, "notes": ["BoltzTraP2 interpolated the bands from 7354 irreducible k-points. The sums over the Fermi surface are at 300 K, without spin–orbit coupling. The plasma frequency is Drude's, unscreened. All electrons are taken to have one mean free path λ, which isn't calculated. Correlations that make electrons heavier are left out."], "structure": {"cell": {"a": 7.216, "b": 20.785, "c": 7.189, "beta": 109.39}, "sites": [["Y", "4i", 0.2534, 0, 0.7424], ["Y", "8j", 0.2474, 0.3036, 0.2369], ["Y", "8j", 0.2521, 0.1005, 0.2528], ["Sb", "2a", 0, 0, 0], ["Sb", "4h", 0, 0.2968, 0.5], ["Se", "2d", 0, 0.5, 0.5], ["Se", "4g", 0, 0.2, 0], ["Se", "4g", 0, 0.4032, 0], ["Se", "4h", 0, 0.0995, 0.5]], "relaxed_in": "r²SCAN+rVV10", "starting_structure": "a guess, made by putting other elements into another crystal's structure, and relaxing or resizing it with learned potentials"}, "values": {"plasma_frequency_eV": 4.38, "rms_fermi_velocity_1e5_m_per_s": 6.58, "resistivity_times_mean_free_path_1e-16_ohm_m2": 18.0, "lowest_plasma_frequency_eV": 4.01, "highest_plasma_frequency_eV": 4.61, "resistivity_times_mean_free_path_along_best_axis_1e-16_ohm_m2": 16.4, "resistivity_times_mean_free_path_along_worst_axis_1e-16_ohm_m2": 20.1}, "ground_state": {"method": "r²SCAN+rVV10", "program": "dft", "energy_above_hull_meV_per_atom": 8, "magnetic_order": "none"}, "notes_on_the_results": {"notes": ["The plasma frequency is 4.61 eV at 6° from [101], 4.50 along b and 4.01 at 6° from [10−1], with a root mean square of 4.38. On their own k-mesh, these sums have 0.43 states per eV and atom at the Fermi level.", "The resistivity times λ is 16.4 × 10⁻¹⁶ Ω m² at 8° from [101], 17.9 along b and 20.1 at 8° from [10−1], with a harmonic mean of 18.0."]}, "run_times": {"this_property": ["r²SCAN+rVV10 single point with band energies, 19 runs (20 atoms, 96 k-points): from 40 s (bands at 56 k-points) to 5.3 min (bands at 978 k-points) on 16 vCPUs, summing to 51 min.", "BoltzTraP2, band interpolation and Boltzmann transport, 5 runs (20 atoms): from 5 s (9 bands, 56 irreducible k-points) to 59 s (10 bands, 2,529 irreducible k-points) on 4 vCPUs (AMD EPYC), summing to 93 s.", "BoltzTraP2, band interpolation and Boltzmann transport (20 atoms, 10 bands, 7,354 irreducible k-points): 2.2 min on 32 vCPUs (Intel Xeon).", "Together these used 15 vCPU-hours."]}}